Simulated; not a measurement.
{"material": "P6₃/mmc Mo₂GaC(0001) on Pn-3m Cu₂O(111)", "family": "metals on semiconductors and insulators", "design": {"substrate": "Cu2O", "film": "Mo2GaC", "fit": 1}, "method": "One abrupt interface between two stoichiometric slabs in vacuum, at 0 K, with the film strained to the substrate. Indices are on the axes of each space group's standard setting. Each crystal was relaxed beforehand in r²SCAN+rVV10 in VASP. The learned potential PET-MAD ranked its faces and endings, and with D3 chose the arrangement, and but for magnetic metals and some other magnets set the film's thinning and inner displacements and each slab's far face, which DFT holds as they are. r²SCAN+rVV10 in our DFT code (PAW, 480 eV, dipole correction) relaxed up to 6 Å on each side of the interface, and the same atoms of each slab alone, for up to three pairs of endings. The values are those of the pair with the highest work of separation less the cost of its two cuts, which is the potential's less what the bare slabs gain in DFT. Band edges are those of the unstrained bulk crystals in HSE06, plus any spin–orbit shift from r²SCAN in VASP, lined up by the atoms' potentials in each slab's middle, and followed to the interface along any field there.", "check_against_measurements": {"summary": "The barriers were compared with published measurements on 249 pairs, whatever face was measured and with a pair's two barriers related by its measured gap, and were 0.45 eV off for electrons and 0.53 for holes (root mean square), with the largest misses on wide gaps. Their differences between two substrates under one metal beat predicting none, though for electrons only narrowly without the gaps of over 5 eV, but those between two metals on one substrate didn't: they were 0.44 eV off against 0.38, though 70% of those measured at 0.2 eV or more had the right sign. The works were compared with those of 62 pairs, mostly from liquid drops on ceramics or glass and then raised by 28% (the median by which the solid metals' calculated surface energies exceed their liquids' measured surface tensions), and were 0.76 J/m² too high on average, most of all on nitrides, SiC and diamond, and their differences were worse than predicting none (1.04 against 0.54 J/m²). The dipole is unchecked. Where two metals' barriers were calculated to differ by 0.65 eV or more, the measured difference was typically a third of that, so a ranking of metals is the calculation's, and may not hold in real contacts. The 25 electron barriers that were calculated at 0.6 eV or less, with 1.5 eV or more for holes, were 0.5 eV too low on average. About a fifth of the library was added after this comparison: most of its magnets, ordered alloys and semimetals, every crystal of over 24 atoms, and those with Pr, Nd or a noble gas. Eleven electron barriers with those metals, seven of them Cr's, were then 0.77 eV off, or 0.43 without Cr on BN, which was 2.2 eV too low. Three more were stopped unfinished.", "properties": {"electron barrier": {"bar": "missed, with an error in a change of substrate of 0.63 eV, against a bar of 0.40 and 1.31 for predicting no change", "least_change_taken_as_resolved": "0.65 eV"}, "hole barrier": {"bar": "missed, with an error in a change of substrate of 0.80 eV, against a bar of 0.40 and 1.71 for predicting no change", "least_change_taken_as_resolved": "0.8 eV"}}, "failed": {"a barrier's change between two metals on one substrate": "an error of 0.44 eV, against a bar of 0.40 and 0.38 for predicting no change", "work of separation": "an error in a change of 1.04 J/m², against a bar of 0.45 and 0.54 for predicting no change"}}, "known_limit": "Against measurements of liquid metals on crystals with a gap, this method's works of separation did worse than predicting no change. They are those of ideal, clean faces, and can be many times the measured ones, above all on diamond, SiC and nitrides.", "warnings": ["Nothing tests how far the two crystals would react in time, or whether this interface could be grown. Other faces, endings or oxygen contents can give very different values."], "caution": "Some of these results are doubtful; see the notes after them.", "substrate": {"formula": "Cu2O", "space_group": "Pn-3m", "lattice_lengths_A": [4.24, 4.24, 4.24], "face": "(111)", "cells_in_the_ending": 1, "outer_planes_before_relaxing": "O, Cu₄ at 0.6 Å, O at 1.2 Å, O at 2.4 Å", "on_the_relaxed_bare_face": "each element's outermost atom lies at a depth of 0.0 Å for O and 0.6 Å for Cu", "hse06_gap_eV": 1.95, "r2scan_rvv10_gap_without_spin_orbit_coupling_eV": 0.79, "spin_orbit_coupling_included": true, "bare_ionisation_energy_eV": 5.73, "bare_electron_affinity_eV": 3.78}, "film": {"formula": "Mo2GaC", "space_group": "P6_3/mmc", "lattice_lengths_A": [3.046, 3.046, 13.104], "face": "(0001)", "cells_in_the_ending": 1, "outer_planes_before_relaxing": "Mo, C at 1.2 Å, Mo at 2.3 Å", "on_the_relaxed_bare_face": "each element's outermost atom lies at a depth of 0.0 Å for Mo, 1.1 Å for C and 4.5 Å for Ga", "note": "The lattice lengths are the unstrained crystal's, and the bare levels the strained film's.", "bare_work_function_eV": 4.8}, "fit": "4 cells of Mo₂GaC(0001) on 1 of Cu₂O(111), with [2-1-10] along [10-1], in 31.1 Å² and 86 atoms; the film is strained by −1.6% and −1.6% in the plane and +2.1% along its normal", "values": {"electron_barrier_eV": 0.72, "hole_barrier_eV": 1.23, "work_of_separation_J_per_m2": 3.11, "shortest_distance_across_A": 2.03, "interface_dipole_eV": 0.3}, "standard_errors": {}, "definitions": {"electron_barrier_eV": "The substrate's conduction edge less the Fermi level.", "hole_barrier_eV": "The Fermi level less the substrate's valence edge.", "work_of_separation_J_per_m2": "The energy to part the interface into two relaxed slabs, with the film still strained.", "shortest_distance_across_A": "The shortest distance between an atom of the substrate and one of the film.", "interface_dipole_eV": "How far joining raises the film's levels against the substrate's, from where a common vacuum level puts them."}, "search": ["the learned potential PET-MAD, with D3's dispersion, relaxed 32 placings of 2 pairs of endings, and has a work of separation of 3.96 J/m² for this one", "Cu₂O ends, before relaxing and in one cell of its face, in O, Cu₄ at 0.6 Å, O at 1.2 Å, O at 2.4 Å", "Mo₂GaC ends, before relaxing and in one cell of its face, in Mo, C at 1.2 Å, Mo at 2.3 Å"], "other_endings": [], "bonding": "shortest distance across 2.03 Å (Mo–O, the film's atom first); contacts within 1.17 times their covalent radii and 0.7 Å of both atoms' shortest: Mo–O 9.6 per nm² at 2.03–2.08 Å, Mo–Cu 25.7 per nm² at 2.62–3.13 Å", "structure": {"cell_A": [[5.996, 0.0, 0.0], [-2.998, 5.193, 0.0], [0.0, 0.0, 48.0]], "symbols": "O Cu Cu Cu Cu O O Cu Cu Cu Cu O O Cu Cu Cu Cu O O Cu Cu Cu Cu O O Cu Cu Cu Cu O O Cu Cu Cu Cu O O Cu Cu Cu Cu O O Cu Cu Cu Cu O O Cu Cu Cu Cu O Ga Mo C Mo Ga Mo C Mo Ga Mo C Mo Ga Mo C Mo Ga Mo C Mo Ga Mo C Mo Ga Mo C Mo Ga Mo C Mo", "substrate_atoms": 54, "positions_from_the_learned_potential_A": [[3.0, 1.24, 7.27], [0.07, 2.38, 8.15], [4.49, 0.47, 7.94], [1.52, 0.44, 7.93], [2.97, 2.92, 7.94], [3.0, 4.71, 8.43], [-0.02, 3.45, 9.72], [3.0, 4.97, 10.27], [1.47, 2.62, 10.39], [-1.5, 2.6, 10.38], [-0.01, 5.18, 10.3], [2.99, 1.71, 10.9], [0.0, 0.0, 12.1], [3.0, 1.73, 12.71], [-1.5, 4.33, 12.71], [1.5, 4.33, 12.71], [-0.0, 1.73, 12.71], [-0.0, 3.46, 13.33], [3.0, 1.73, 14.55], [-0.0, 3.46, 15.16], [4.5, 0.87, 15.16], [1.5, 0.87, 15.16], [3.0, 3.46, 15.16], [0.0, 0.0, 15.77], [0.0, 3.46, 17.0], [0.0, 0.0, 17.61], [1.5, 2.6, 17.61], [-1.5, 2.6, 17.61], [3.0, -0.0, 17.61], [3.0, 1.73, 18.22], [0.0, 0.0, 19.44], [3.0, 1.73, 20.06], [-1.5, 4.33, 20.06], [1.5, 4.33, 20.06], [0.0, 1.73, 20.06], [0.0, 3.46, 20.67], [3.0, 1.73, 21.89], [0.0, 3.46, 22.5], [4.5, 0.87, 22.5], [1.5, 0.87, 22.5], [3.0, 3.46, 22.5], [3.0, 5.19, 23.1], [0.02, 3.5, 24.33], [0.14, 0.21, 24.91], [1.53, 2.65, 24.98], [-1.47, 2.65, 25.0], [3.02, 0.03, 25.01], [3.03, 1.77, 25.61], [0.26, 0.44, 26.68], [3.14, 2.28, 27.46], [-1.31, 4.49, 27.32], [1.55, 4.34, 26.81], [0.07, 2.27, 27.34], [1.67, 4.88, 28.63], [-1.34, 4.84, 40.73], [3.16, 3.97, 38.62], [0.16, 0.51, 37.42], [-1.34, 4.84, 36.2], [3.16, 3.97, 34.08], [-1.34, 4.88, 31.96], [0.14, 0.51, 30.71], [3.25, 3.91, 29.57], [1.66, 4.84, 40.73], [0.16, 3.97, 38.62], [3.16, 0.51, 37.42], [1.66, 4.84, 36.2], [0.16, 3.97, 34.08], [1.66, 4.84, 31.94], [3.17, 0.49, 30.7], [0.06, 3.91, 29.5], [0.16, 2.24, 40.73], [4.66, 1.38, 38.62], [-1.34, 3.11, 37.42], [0.16, 2.24, 36.2], [4.65, 1.37, 34.08], [0.19, 2.22, 31.96], [-1.32, 3.12, 30.93], [4.64, 1.5, 29.57], [3.16, 2.24, 40.73], [1.66, 1.38, 38.62], [1.66, 3.11, 37.42], [3.16, 2.24, 36.2], [1.66, 1.37, 34.08], [3.13, 2.23, 31.94], [1.64, 3.13, 30.7], [1.66, 1.37, 29.59]], "relaxed_positions_A": [[3.0, 1.24, 7.27], [0.07, 2.38, 8.15], [4.49, 0.47, 7.94], [1.52, 0.44, 7.93], [2.97, 2.92, 7.94], [3.0, 4.71, 8.43], [-0.02, 3.45, 9.72], [3.0, 4.97, 10.27], [1.47, 2.62, 10.39], [-1.5, 2.6, 10.38], [-0.01, 5.18, 10.3], [2.99, 1.71, 10.9], [0.0, 0.0, 12.1], [3.0, 1.73, 12.71], [-1.5, 4.33, 12.71], [1.5, 4.33, 12.71], [0.0, 1.73, 12.71], [0.0, 3.46, 13.33], [3.0, 1.73, 14.55], [0.0, 3.46, 15.16], [4.5, 0.87, 15.16], [1.5, 0.87, 15.16], [3.0, 3.46, 15.16], [0.0, 0.0, 15.77], [0.0, 3.46, 17.0], [0.0, 0.0, 17.61], [1.5, 2.6, 17.61], [-1.5, 2.6, 17.61], [3.0, 0.0, 17.61], [3.0, 1.73, 18.22], [0.0, 0.0, 19.44], [3.0, 1.73, 20.06], [-1.5, 4.33, 20.06], [1.5, 4.33, 20.06], [0.0, 1.73, 20.06], [0.0, 3.46, 20.67], [3.0, 1.73, 21.89], [0.0, 3.46, 22.5], [4.5, 0.87, 22.5], [1.5, 0.87, 22.5], [3.0, 3.46, 22.5], [3.0, 5.19, 23.09], [0.02, 3.48, 24.32], [0.1, 0.16, 24.92], [1.55, 2.66, 25.0], [-1.47, 2.64, 25.0], [3.05, 0.01, 25.02], [3.04, 1.75, 25.6], [0.22, 0.4, 26.69], [3.08, 2.28, 27.48], [-1.33, 4.48, 27.35], [1.55, 4.31, 26.85], [0.12, 2.25, 27.36], [1.68, 4.92, 28.68], [-1.35, 4.87, 40.78], [3.15, 4.01, 38.67], [0.15, 0.54, 37.47], [-1.35, 4.87, 36.26], [3.15, 4.0, 34.13], [-1.34, 4.89, 32.03], [0.14, 0.54, 30.77], [3.22, 3.9, 29.61], [1.65, 4.87, 40.78], [0.16, 4.01, 38.67], [3.15, 0.54, 37.47], [1.65, 4.87, 36.26], [0.15, 4.0, 34.13], [1.65, 4.87, 31.95], [3.14, 0.52, 30.76], [0.05, 3.93, 29.5], [0.15, 2.28, 40.78], [4.65, 1.41, 38.67], [-1.35, 3.14, 37.47], [0.15, 2.27, 36.26], [4.65, 1.4, 34.13], [0.17, 2.26, 32.03], [-1.31, 3.16, 30.93], [4.61, 1.53, 29.61], [3.15, 2.28, 40.78], [1.65, 1.41, 38.67], [1.65, 3.14, 37.47], [3.15, 2.27, 36.26], [1.65, 1.4, 34.13], [3.16, 2.28, 32.0], [1.63, 3.14, 30.78], [1.64, 1.41, 29.64]], "largest_force_eV_per_A": 0.074}, "notes_on_the_results": {"warnings": ["The joined cell has rearranged, moving an atom of O in Cu₂O by 2.3 Å, and another search could end elsewhere.", "The crystals have begun to react or mix, and the values include that. These atoms have lost at least half of their shortest bonds to their own crystal, and are bonded to the other: 2 Cu of Cu₂O (from O to Mo) and 1 O of Cu₂O (from Cu to Mo)."]}, "run_times": ["structure search with the learned potential PET-MAD and D3 (86 atoms): 232 s on 16 vCPUs (AMD EPYC).", "r²SCAN+rVV10 potentials and edges of a bulk crystal in our DFT code (6 atoms): 6 s on 16 vCPUs (AMD EPYC).", "HSE06 band edges of a bulk crystal in our DFT code (6 atoms): 9 s on 16 vCPUs (AMD EPYC).", "r²SCAN+rVV10 relaxation of a slab in our DFT code, 3 runs (32 to 86 atoms): 84 to 393 s each on 16 vCPUs (AMD EPYC, Intel Xeon).", "r²SCAN+rVV10 single point of a slab in our DFT code, 3 runs (32 to 86 atoms): 41 to 284 s each on 16 vCPUs (Intel Xeon)."]}